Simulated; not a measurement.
{"property": "segregation of a dopant, solute or vacancy to a planar fault", "host": "Ru", "host_structure": "hcp", "fault": "coherent twin boundary on (1 0 -1 1)", "guest": "Ca on a site of Ru", "series": ["Guests on sites of Ru at the coherent twin boundary on (1 0 -1 1) in hcp Ru"], "definition": "A segregation energy is that of the cell with the guest at a site, less that with it at the reference, 8.4 Å from the fault's middle. A negative one means that the fault binds the guest. The crystal is mirrored across the boundary.", "method": "r²SCAN, with plane waves and PAW, in a fixed periodic cell of 252 sites, in which the faults lie 19 Å apart and the guest 9.7 Å from its images. The learned potential PET-MAD, which knows no charge, relaxed 15 starts, with the guest or its neighbours pushed off each site. r²SCAN relaxed every atom, from each ideal site, keeping each start's symmetry. The plane waves faded out smoothly about a cutoff of 450 eV, with Gaussian smearing of 0.2 eV, and energies are taken to zero width. It was relaxed on 4×3×1 k-points, and its energy is on 7×6×1 (generalised). The DFT code's search for lower electronic states ran on each final structure, on the coarser mesh, and included magnetic ones. PBEsol and RPBE repeated the main sites as single points on r²SCAN's structures, at 360 and 360 eV. The structures were scaled by 0.996 for PBEsol and 1.011 for RPBE, which brings the pure host to that functional's own volume. There is no spin–orbit coupling, and no vibration or temperature. Neighbours are listed out to 3.22 Å, or to 1.22 times the nearest one's distance if that is more.", "known_errors": "These segregation energies haven't been checked against measurements. Wider or longer cells, or denser k-meshes, moved the energies of ten substitutional solutes in nonmagnetic elemental metals by 0.005 eV (5%) on average, and at most by 0.02. Larger cells weren't tried in compounds. A search with three times the starts and no symmetry changed one of 13 cases drawn at random, none of them an interstitial, by over 0.01 eV. That was Ni in TiN, by 0.06, which can leave its site in several directions. A metal's expansion is an estimate, corrected by the finer mesh's stress and a guessed stiffness, and can differ by 0.05 Å from its relaxed structure's.", "segregation_energy_on_the_tighter_site_in_the_fault's_middle_plane_eV": {"r2SCAN": 0.193, "PBEsol": 0.168, "RPBE": 0.208}, "agreement": "The methods agree on the sign. They span 0.04, or 21% of their mean size.", "lowest_site_near_the_fault": {"height_ang": 0.0, "segregation_energy_eV": {"r2SCAN": -0.612, "PBEsol": -0.615, "RPBE": -0.592}}, "sites": [{"height_ang": 0.0, "segregation_energy_eV": {"r2SCAN": 0.193, "PBEsol": 0.168, "RPBE": 0.208}, "r2SCAN": {"without_the_guest": {"neighbours_ang": "2 Ru at 2.526, 4 Ru at 2.610, 2 Ru at 2.617, 1 Ru at 2.623, 2 Ru at 2.704", "bader_charge_e": 0.0}, "neighbours_ang": "2 Ru at 2.637, 1 Ru at 2.705, 4 Ru at 2.714, 2 Ru at 2.723, 2 Ru at 2.765", "move_off_the_site_ang": 0.02, "bader_charge_e": 1.1, "segregation_on_the_coarser_mesh_eV": 0.161}}, {"height_ang": 0.0, "segregation_energy_eV": {"r2SCAN": -0.612, "PBEsol": -0.615, "RPBE": -0.592}, "r2SCAN": {"without_the_guest": {"neighbours_ang": "2 Ru at 2.617, 1 Ru at 2.623, 2 Ru at 2.704, 4 Ru at 2.726, 4 Ru at 2.886", "bader_charge_e": 0.0}, "neighbours_ang": "1 Ru at 2.690, 2 Ru at 2.700, 2 Ru at 2.803, 4 Ru at 2.832, 4 Ru at 2.955", "move_off_the_site_ang": 0.03, "bader_charge_e": 1.17, "segregation_on_the_coarser_mesh_eV": -0.644}}, {"height_ang": -1.89, "segregation_energy_eV": {"r2SCAN": -0.141}, "r2SCAN": {"without_the_guest": {"neighbours_ang": "3 Ru at 2.609, 1 Ru at 2.675, 2 Ru at 2.685, 2 Ru at 2.704, 2 Ru at 2.716, 2 Ru at 2.726", "bader_charge_e": -0.01}, "neighbours_ang": "1 Ru at 2.647, 2 Ru at 2.727, 2 Ru at 2.747, 3 Ru at 2.796, 2 Ru at 2.831, 2 Ru at 2.843", "move_off_the_site_ang": 0.13, "bader_charge_e": 1.14, "segregation_on_the_coarser_mesh_eV": -0.174}}, {"height_ang": -8.07, "segregation_energy_eV": {"r2SCAN": 0.016}, "r2SCAN": {"without_the_guest": {"neighbours_ang": "6 Ru at 2.642, 6 Ru at 2.705", "bader_charge_e": 0.0}, "neighbours_ang": "3 Ru at 2.740, 2 Ru at 2.745, 1 Ru at 2.754, 4 Ru at 2.787, 2 Ru at 2.793", "move_off_the_site_ang": 0.0, "bader_charge_e": 1.14, "segregation_on_the_coarser_mesh_eV": 0.01}}, {"height_ang": -8.41, "role": "the reference", "stands_at_eV": 0.0, "r2SCAN": {"without_the_guest": {"neighbours_ang": "6 Ru at 2.643, 4 Ru at 2.702, 2 Ru at 2.705", "bader_charge_e": 0.0}, "neighbours_ang": "3 Ru at 2.738, 2 Ru at 2.748, 1 Ru at 2.755, 4 Ru at 2.786, 2 Ru at 2.793", "move_off_the_site_ang": 0.0, "bader_charge_e": 1.14}}], "relaxation_volume_at_the_reference_from_the_cell's_pressure_r2SCAN_ang3": 8.1, "clean_fault_r2SCAN": {"energy_mJ_per_m2": 589, "expansion_along_the_normal_ang": 0.06, "volume_for_each_site_ang3": 13.55}, "perfect_crystal_r2SCAN": {"space_group": "P6_3/mmc (194)", "unstrained_cell_to_which_the_indices_refer": {"a_ang": 2.704, "b_ang": 2.704, "c_ang": 4.263, "alpha": 90.0, "beta": 90.0, "gamma": 120.0}, "bulk_modulus_at_fixed_shape_and_sites_GPa": 338}, "structures_r2SCAN": {"about": "The atoms are those nearest the guest, in Å from it, with z along the fault's normal.", "cell_ang": [[0.0, -9.727, 0.0], [9.465, 4.864, 0.0], [0.0, 0.0, 37.078]], "at_a_height_of_0.0_ang": ["Ca 0.000 0.000 0.000", "Ru 0.000 -1.161 -2.368", "Ru 0.000 -1.161 2.368", "Ru 0.000 2.705 0.000", "Ru 1.421 1.206 -1.973", "Ru 1.421 1.206 1.973", "Ru -1.421 1.206 -1.973", "Ru -1.421 1.206 1.973", "Ru 1.376 -2.350 0.000", "Ru -1.376 -2.350 0.000", "Ru 2.765 -0.031 0.000", "Ru -2.765 -0.031 0.000", "Ru 2.688 -1.112 -2.277", "Ru 2.688 -1.112 2.277", "Ru -2.688 -1.112 -2.277", "Ru -2.688 -1.112 2.277", "Ru -2.689 2.572 0.000", "Ru 2.689 2.572 0.000", "Ru 0.000 -3.684 -1.871", "Ru 0.000 -3.684 1.871", "Ru 1.357 0.001 -4.319", "Ru 1.357 0.001 4.319", "Ru -1.357 0.001 -4.319", "Ru -1.357 0.001 4.319", "Ru 0.000 2.262 -3.971", "Ru 0.000 2.262 3.971", "Ru -1.353 3.762 -2.281", "Ru -1.353 3.762 2.281", "Ru 1.353 3.762 -2.281", "Ru 1.353 3.762 2.281"], "at_the_reference": ["Ca 0.000 0.000 0.000", "Ru 1.395 2.327 0.365", "Ru -1.395 2.327 0.365", "Ru 0.000 -2.718 0.340", "Ru -1.392 -1.557 -1.785", "Ru 1.392 -1.557 -1.785", "Ru 0.000 1.175 2.492", "Ru 2.784 0.002 0.003", "Ru -2.784 0.002 0.003", "Ru -1.392 -1.147 2.125", "Ru 1.392 -1.147 2.125", "Ru 1.391 1.153 -2.130", "Ru -1.391 1.153 -2.130", "Ru -2.684 -2.596 0.338", "Ru 2.684 -2.596 0.338", "Ru 0.000 3.350 -1.703", "Ru 2.687 1.122 2.391", "Ru -2.687 1.122 2.391", "Ru 0.000 -0.377 -3.754", "Ru 0.000 3.735 2.049", "Ru 0.000 -3.734 -2.057", "Ru -1.359 -3.750 2.401", "Ru 1.359 -3.750 2.401", "Ru 2.702 3.390 -1.715", "Ru -2.702 3.390 -1.715", "Ru 4.064 2.261 0.348", "Ru -4.064 2.261 0.348", "Ru -4.064 -1.503 -1.726", "Ru 4.064 -1.503 -1.726", "Ru 1.356 0.007 4.465"]}, "run_times": ["r²SCAN relaxation of the perfect crystal, in the DFT code (2 atoms): 19 s on 8 vCPUs (AMD EPYC).", "a search of a boundary's structures on the learned potential PET-MAD (36 atoms): 39 s on 16 vCPUs (Intel Xeon).", "r²SCAN relaxation of a fault, with single points of it and of the perfect crystal, in the DFT code (36 atoms): 875 s on 16 vCPUs (AMD EPYC).", "a search of a guest's sites and forms on the learned potential PET-MAD (252 atoms): 87 s on 16 vCPUs (AMD EPYC).", "r²SCAN runs of the wide cell without a guest, in the DFT code, 2 runs (252 atoms): 632 to 3,319 s each on 16 vCPUs (Intel Xeon, Intel Xeon 6975P-C).", "r²SCAN relaxation and single point of a guest at one site, in the DFT code, 5 runs (252 atoms): 2,750 to 10,728 s each on 32 vCPUs (AMD EPYC, AMD EPYC 9755, Intel Xeon).", "PBEsol search for the perfect crystal's volume, in the DFT code (2 atoms): 7 s on 8 vCPUs (AMD EPYC).", "PBEsol single points on r²SCAN's structures, in the DFT code, 3 runs (252 atoms): 58 to 76 s each on one H100.", "RPBE search for the perfect crystal's volume, in the DFT code (2 atoms): 9 s on 8 vCPUs (AMD EPYC).", "RPBE single points on r²SCAN's structures, in the DFT code, 3 runs (252 atoms): 48 to 53 s each on one H100."]}